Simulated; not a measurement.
{"property": "local vibrational modes of a defect", "host": "4H-SiC", "formula": "SiC", "defect": "O on a site of C paired with an interstitial O", "symbol": "O_C–O_i", "charge": "0", "space_group_of_the_host": "P6_3mc", "series": ["Local modes of O on a site of C paired with another defect, in 4H-SiC", "Local modes of O_C–O_i in 4H-SiC, by charge", "Local modes of O_C–O_i(0) across hosts"], "method": "Every value is calculated by DFT, and not measured, in the plane-wave PAW program VASP 6.6.1, and is in the meta-GGA r²SCAN unless it's under another method's name. The cell has 96 sites, on the lattice of r²SCAN in our DFT code, with one mean-value k-point, a cutoff of 500 eV and the PAW files C_GW_new, O_GW_new and Si. Each run began with a rough one in PBEsol. The form and spin that it starts from were the lowest at this charge in HSE06, in a search of many sites, shapes and spins in our DFT code, on an earlier build, in which this charge is stable for some Fermi levels. That leaves out states whose carrier spreads into the host's bands. Such a search misses a lower form in about 4% of cases. r²SCAN relaxed that start, and moved each light atom (O#2 and O#1) by ±0.02 Å along three axes. The other force constants began as the perfect supercell's in r²SCAN, with guessed springs for new bonds. Those that a local mode needs were then calculated, by further moves along it, until at least 95% of it lay along calculated moves. That analysis is by our own code. To compare methods, the screened hybrid HSE06 and the GGAs PBEsol and RPBE were each set to relax the defect in that cell, and to move it there along the highest of those modes, up to three (only the highest of a degenerate set), allowing for a small change in their shape. All keep that one lattice. Each method's own would change its values. There is no dispersion term, spin–orbit coupling, temperature or zero-point expansion of the lattice.", "lab_check": "For modes of heavier atoms, r²SCAN passed a check against 45 measured lines in semiconductors, with none in an oxide. It found no mode for one. Its harmonic values of the rest were 2.0% off on average and 9% at worst, and its changes between defects in one host were 8% off, with the right sign in 269 of the 270 that were over 3%. HSE06 was about 2% off, and PBEsol and RPBE 3 to 4% too low. Over both H and heavier atoms, 45 isotope shifts were 4.6% off. Most of the measured lines were read in abstracts, reviews and tables, and no mode in a gap of the host's bands was among them.", "known_error": "In 95 defects in oxides, nitrides and other crystals with wide gaps, a cell of about twice this size changed local modes by 0.5% on average and 2.6% at most, but for one that relaxed otherwise. A 2×2×2 k-mesh changed those of about 120 defects by 0.2% on average and 3% at most. Harder PAW files at 950 eV changed 115 defects' modes by 0.5% on average and 7% at most. Moving every atom changed three defects' by at most 0.2%. A mode near a band's edge can count as local in one cell and not in another, and one can be missed if it's weakly localised, above all in a gap, or if it lies mostly on a displaced neighbour. Under 1,000 cm⁻¹ HSE06's values, which come from its forces, are now and then rough. ", "definitions": "A local mode here lies outside the perfect crystal's phonon bands (over 1% above their top, or in a gap and 2.5% clear of them), and has at least 30% of its kinetic energy on the light atoms and their neighbours. The defect's other atoms may have modes of their own, which are given apart, and only where they were calculated and lie over 2% above the bands. The point group is that of the atoms within about 3 Å of the defect, to 0.05 Å. Modes that it makes degenerate are given as one, at their mean, since the cell's shape and its k-points can split them, and can lower the point group too. Wavenumbers are harmonic unless they're called anharmonic, and are for each element's commonest isotope. Whether a mode shows in infrared absorption or Raman scattering isn't calculated. A light atom's force constants and own wavenumbers are with every other atom held, along its three principal axes, and aren't lines of a spectrum. Its quartiles are those of the wavenumbers among which its kinetic energy along that axis is shared once all atoms move. Inside the host's bands these are rough, since they rest mostly on the perfect crystal's force constants, and are no sharp lines. A small v is a vacancy.", "structure_in_r²SCAN": {"shape": "One O lies between the sites, with 2 Si at 1.61 to 1.62 Å. One O lies between the sites, with 2 Si at 1.61 to 1.62 Å. A 4-fold site of C is empty, 1.04 Å from the O and 1.09 Å from the O. Those two atoms are 2.13 Å apart.", "point_group": "C1, but within 0.15 Å of Cs", "atoms_Å": {"O#1": "0.000 0.000 0.000", "O#2": "-1.516 0.835 1.240", "Si#3": "0.977 -0.588 1.143", "Si#4": "-2.478 -0.456 1.367", "Si#5": "-0.874 2.315 1.359", "Si#6": "-0.614 0.329 -1.461"}, "largest_force_left_eV/Å": 0.002}, "electrons_in_r²SCAN": {"net_spin_μB": 0, "least_gap_within_one_spin_at_the_k_point_eV": 2.94, "energies_of_other_net_spins_above_it_unrelaxed_eV": {"2 μB": 2.92}}, "top_of_the_host's_phonon_bands_in_r²SCAN": "956 cm⁻¹, from the force constants of a perfect cell of 160 sites. Those lack the long-range field of the longest longitudinal optical waves, which may lie higher, or in a gap. Without that field a gap among the optical bands can also close, and a mode in it then isn't listed.", "local_modes": [{"r²SCAN_wavenumber_cm⁻¹": 1122, "degeneracy": 1, "lies": "17% above the host's phonon bands", "motion": "O#2 moves to and fro between Si#4 and Si#5, lengthening one distance as it shortens the other: an asymmetric stretch.", "shares_of_its_kinetic_energy": {"O#2": 0.76, "Si#4": 0.09, "Si#5": 0.08}, "moves_for_a_longest_of_1": {"O#1": "0.03 0.02 0.04", "O#2": "0.51 0.86 0.00", "Si#4": "-0.15 -0.22 0.01", "Si#5": "-0.11 -0.23 -0.01"}, "changes_of_bonds_with_those_moves": {"O#2–Si#4": 1.25, "O#2–Si#5": -1.24}, "direction_of_O#2's_move": "90° from the c axis", "isotopes_in_r²SCAN": [{"change": "¹⁸O in place of ¹⁶O at O#2 and O#1", "wavenumber_cm⁻¹": 1074, "shift_cm⁻¹": -47.9}], "by_method_cm⁻¹": {"r²SCAN": 1122, "HSE06": 1127, "PBEsol": 1100, "RPBE": 1097}, "methods'_range_as_%_of_their_mean": 2.7}, {"r²SCAN_wavenumber_cm⁻¹": 1118, "degeneracy": 1, "lies": "17% above the host's phonon bands", "motion": "O#1 moves to and fro between Si#3 and Si#6, lengthening one distance as it shortens the other: an asymmetric stretch.", "shares_of_its_kinetic_energy": {"O#1": 0.76, "Si#3": 0.09, "Si#6": 0.08}, "moves_for_a_longest_of_1": {"O#1": "-0.50 0.29 -0.81", "O#2": "0.01 0.05 -0.03", "Si#3": "0.15 -0.09 0.20", "Si#6": "0.11 -0.06 0.22"}, "changes_of_bonds_with_those_moves": {"O#1–Si#3": 1.25, "O#1–Si#6": -1.23}, "direction_of_O#1's_move": "36° from the c axis", "isotopes_in_r²SCAN": [{"change": "¹⁸O in place of ¹⁶O at O#2 and O#1", "wavenumber_cm⁻¹": 1070, "shift_cm⁻¹": -47.7}], "by_method_cm⁻¹": {"r²SCAN": 1118, "HSE06": 1122, "PBEsol": 1093, "RPBE": 1089}, "methods'_range_as_%_of_their_mean": 3.0}, {"r²SCAN_wavenumber_cm⁻¹": 649, "degeneracy": 1, "lies": "in the gap between the host's phonon bands, from 627 to 740 cm⁻¹", "motion": "It's mostly a motion of other atoms, with under a tenth of its kinetic energy on O#2 and O#1.", "shares_of_its_kinetic_energy": {"Si#4": 0.14, "Si#5": 0.13, "Si#3": 0.1, "Si#6": 0.09}, "moves_for_a_longest_of_1": {"O#1": "0.24 -0.14 -0.24", "O#2": "0.23 -0.14 -0.22", "Si#3": "-0.38 0.18 -0.73", "Si#4": "-0.51 -0.86 0.00", "Si#5": "0.43 0.88 0.09", "Si#6": "0.33 -0.32 0.66"}, "changes_of_bonds_with_those_moves": {"O#2–Si#4": 1.04, "O#2–Si#5": 1.03, "O#1–Si#3": -0.84, "O#1–Si#6": -0.88}, "isotopes_in_r²SCAN": [{"change": "¹⁸O in place of ¹⁶O at O#2 and O#1", "wavenumber_cm⁻¹": 648, "shift_cm⁻¹": -0.7}], "by_method_cm⁻¹": {"r²SCAN": 649, "HSE06": 651, "PBEsol": 632, "RPBE": 634}, "methods'_range_as_%_of_their_mean": 2.9}], "light_atoms_in_r²SCAN": [{"atom": "O#2", "neighbours_Å": {"Si#4": 1.615, "Si#5": 1.618}, "angle_between_them_°": 164, "principal_axes": [{"axis": "-0.51 -0.86 0.01", "force_constant_eV/Å²": 59.0, "own_wavenumber_cm⁻¹": 1002, "quartiles_cm⁻¹": [1120, 1120, 1120]}, {"axis": "-0.70 0.42 0.57", "force_constant_eV/Å²": 15.9, "own_wavenumber_cm⁻¹": 519, "quartiles_cm⁻¹": [180, 500, 690]}, {"axis": "0.50 -0.29 0.82", "force_constant_eV/Å²": 5.87, "own_wavenumber_cm⁻¹": 316, "quartiles_cm⁻¹": [200, 250, 310]}]}, {"atom": "O#1", "neighbours_Å": {"Si#3": 1.614, "Si#6": 1.619}, "angle_between_them_°": 160, "principal_axes": [{"axis": "-0.50 0.29 -0.81", "force_constant_eV/Å²": 58.5, "own_wavenumber_cm⁻¹": 998, "quartiles_cm⁻¹": [1120, 1120, 1120]}, {"axis": "0.71 -0.41 -0.58", "force_constant_eV/Å²": 16.9, "own_wavenumber_cm⁻¹": 536, "quartiles_cm⁻¹": [190, 530, 690]}, {"axis": "0.50 0.87 0.00", "force_constant_eV/Å²": 5.88, "own_wavenumber_cm⁻¹": 316, "quartiles_cm⁻¹": [200, 240, 330]}]}], "bonds_by_method_Å": {"mean from O#2 to Si#4 and Si#5": {"r²SCAN": 1.616, "HSE06": 1.616, "PBEsol": 1.626, "RPBE": 1.629}, "mean from O#1 to Si#3 and Si#6": {"r²SCAN": 1.616, "HSE06": 1.616, "PBEsol": 1.627, "RPBE": 1.629}}, "host_crystal": {"primitive_cell_Å": ["3.0779 0.0000 0.0000", "-1.5390 2.6655 0.0000", "0.0000 0.0000 10.0772"], "supercell_matrices": {"96 sites": [[4, 2, 0], [-2, 2, 0], [1, 2, 1]]}}, "run_times": ["r²SCAN relaxation, force constants and local modes, in VASP, in the small cell (97 atoms): 1,963 s on 16 vCPUs (AMD EPYC).", "HSE06 relaxation and displacements, in VASP, in the small cell (97 atoms): 1,482 s on 32 vCPUs (AMD EPYC).", "PBEsol relaxation and displacements, in VASP, in the small cell (97 atoms): 281 s on 16 vCPUs (AMD EPYC).", "RPBE relaxation and displacements, in VASP, in the small cell (97 atoms): 337 s on 16 vCPUs (Intel Xeon).", "r²SCAN single point at another spin, in VASP, in the small cell (97 atoms): 183 s on 16 vCPUs (AMD EPYC)."]}